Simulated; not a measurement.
{"formula": "MgFe3Rh4", "space_group": "R-3m", "property": "orbital make-up of the electronic states", "method": {"name": "r²SCAN, with Löwdin's projections of the states", "program": "our DFT code", "known_error": "In our tests on 61 crystals, our DFT code and VASP agreed within 0.05 eV on a centre and 1 point on a share nine times in ten, but another choice of orbitals often changes a share by 10 to 60% of itself, and typically moves a centre by 0.1 eV, or by 0.3 for an early metal's d and 0.7 for a metal's p."}, "notes": ["Our DFT code projects the states on free atoms' orbitals, made orthogonal by Löwdin's method, and our own script averages over energy, so counts and shares are approximate.", "A shell's centre is the mean energy of the middle 80% of its filled states, over all its element's atoms, and its marks are the means around their 10% and 90% points. Its count includes its share of the bonds, so a formally empty shell has one too.", "Energies are from the Fermi level, and states are counted down to −12 eV. A shell may have gaps between its marks, so its centre is a mean and needn't be a level. Weight in a distant band can pull a mark far out, and the centre too.", "Densities of states are of both spins, and are converged to about 5%, except beside narrow peaks and in dips. Those at the Fermi level are averaged over about 0.1 eV, so beside a steep edge they take in its tail.", "The rest of the states lies in shells that aren't named, such as most elements' outer s, or in no orbital, as between the atoms. Most metals' empty p shells aren't projected on, so their neighbours' counts and shares take in part of that weight.", "The remaining notes are on the crystal's structure and ground state.", "r²SCAN can give a metal moments that are too large, or that the real one lacks, and can choose the wrong order."], "caution": "The crystal's structure or ground state is in some doubt; see the notes after the results.", "structure": {"cell": {"a": 4.26, "c": 20.897}, "sites": [["Mg", "3a", 0, 0, 0], ["Fe", "3b", 0, 0, 0.5], ["Fe", "6c", 0, 0, 0.2513], ["Rh", "6c", 0, 0, 0.1281], ["Rh", "6c", 0, 0, 0.3781]], "relaxed_in": "r²SCAN", "starting_structure": "a guess, made by putting other elements into another crystal's structure, and relaxing or resizing it with learned potentials"}, "values": {"filled_shells": {"Fe 3d": {"electrons_per_atom": 6.4, "centre_eV": -4.16, "lower_mark_eV": -5.8, "upper_mark_eV": -1.8}, "Rh 4d": {"electrons_per_atom": 8.5, "centre_eV": -3.06, "lower_mark_eV": -5.3, "upper_mark_eV": -1.4}}, "states_at_the_fermi_level_per_eV_per_atom": 0.3, "mean_states_per_eV_per_atom_in_ranges_from_the_fermi_level": {"−1.5 to 0 eV": 0.55, "−0.3 to 0 eV": 0.14, "0 to 0.3 eV": 0.69, "0 to 1.5 eV": 1.13}, "shares_at_the_fermi_level_percent": {"Fe 3d": 61, "Rh 4d": 22, "the rest": 18}, "states_at_the_fermi_level_per_eV_per_atom_of_its_element": {"Fe 3d": 0.49, "Rh 4d": 0.13}}, "ground_state": {"method": "r²SCAN", "program": "our DFT code", "energy_above_hull_meV_per_atom": 0, "magnetic_order": "ferromagnetic"}, "notes_on_the_results": {"notes": ["Within 1.5 eV of the Fermi level the density of states, per eV and atom and averaged over about 0.1 eV, is highest (1.52) at +0.70 eV. Within 1.5 eV of the Fermi level it is lowest (0.089) at −0.25 eV.", "The remaining notes are on the crystal's structure and ground state.", "The ground state leaves out spin–orbit coupling, which is strong on Rh, and can change or remove the moments, and with them the order and any gap."]}, "run_times": {"this_property": ["Our DFT code, r²SCAN single point with density of states (8 atoms, 10×10×10 k-mesh, 18×18×18 k-mesh for the density of states, spin-polarised): 57 s on 16 vCPUs (AMD EPYC)."]}}